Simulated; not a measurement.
{"property": "nucleation of a metal on a surface: a small cluster, flat against heaped", "metal": "Mn", "atoms": 6, "substrate": "Ru(0001)", "series": ["Mn clusters on Ru(0001), by the number of atoms", "Clusters of 6 atoms on Ru(0001), by the metal", "Clusters of 6 Mn atoms, by the substrate"], "slab": "The slab was cut from the bulk crystal, and its lowest 32 atoms are held. Its cell has 64 atoms.", "method": "Plane-wave PAW DFT, with a dipole correction, a 3×3 k-mesh and 0.15 eV of Gaussian smearing, from which the energies are extrapolated to none. r²SCAN+rVV10 (cutoff 510 eV) chose the structures. RPBE (420 eV) and PBEsol (420 eV) relaxed those again wherever they give a value, with no wider search. Each of these has its own lattice constant, with r²SCAN+rVV10's c/a. In the DFT code each final energy had a search for lower electronic states with collinear spins, which doesn't try every magnetic order. There is no spin–orbit, zero-point or thermal term, and no vibrations were calculated. The free atom is in each method's lowest state, which needn't be the real atom's.", "search": "The learned potentials PET-MAD-S v1.6.0 and PET-OMat-S v1.0.0 (with D3) relaxed 200 random, grown and altered starts, and any that split or came within 4.3 Å of its periodic image was dropped. r²SCAN+rVV10 at 450 eV on a 2×2 k-mesh shifted off Γ began to relax 25 of their low structures, and went on with 8, of which 2 had the full settings. A potential also chose some of the relaxations' steps, but every structure here ends on DFT's own forces (at most 0.06 eV/Å, or 0.08 in the other relaxed methods).", "definitions": "A cluster is heaped if an atom sits on top of others, or stands over 1.2 Å above one and clearly further from the slab, so an upright one counts. Any other is called flat, and can be tilted, puckered or even three-dimensional. Either may be a saddle. One under which a bond of the slab has parted counts apart, as reacted. Reactions, alloying and defects weren't searched for. But for their difference, the energies are of the lower of flat and heaped, and a positive binding is a gain.", "known_errors": "This method missed our own marks against measurements. In r²SCAN+rVV10, dimers' binding on metals had a median error of 47% (0.09 eV; always guessing the measured median gives 34%), too strong in 6 of 14, with the right sign in 10 of 11 changes over 0.1 eV. Lone atoms' binding, nearly all on metals, had a median error of 26% (0.53 eV; always guessing the measured median gives 15%), too strong in 21 of 26, with the right sign in 48 of 62 changes over 0.1 eV. Whether the flat cluster of six is the lower gave the observed wetting in 50 of 59 pairs, and wrongly said 'wets' in 9 and 'does not wet' in 0, while guessing that metals alone are wetted gets 50. No nitride, silica or passivated face was among these. A search of twice the effort from another seed, on 25 random pairs of this sort, ended over 0.1 eV lower for 8 of 129 structures and as much higher for 1 (by at most 1.2 eV, or 11% of that one's binding against free atoms). It found 6 forms that the first hadn't, and missed 3. With a denser mesh (and a metal one layer thicker) or a wider sheet, the binding per atom of 12 clusters of four against free atoms moved by at most 0.09 eV (2%). Heaped less flat moved by at most 0.11 eV (10% of its mean size), but for one case whose new search missed the lowest heap, by 2.0 eV.", "doubts": ["Some of these results are doubtful; see the notes after them."], "energies_eV": {"heaped less flat, for the whole cluster (positive if flat is lower)": {"r²SCAN+rVV10": 1.5, "RPBE": 1.18, "PBEsol": 1.32}, "binding per atom, against lone adatoms": {"r²SCAN+rVV10": 0.12, "RPBE": 0.17, "PBEsol": 0.24}, "binding of the last atom, against a lone adatom": {"r²SCAN+rVV10": 0.27, "RPBE": 0.28, "PBEsol": 0.4}, "binding per atom, against free atoms": {"r²SCAN+rVV10": 3.77, "RPBE": 3.22, "PBEsol": 4.23}, "binding against two clusters, of 4 and 2 atoms": {"r²SCAN+rVV10": 0.51, "RPBE": 0.49, "PBEsol": 0.68}, "binding against two clusters, of 3 and 3 atoms": {"r²SCAN+rVV10": 0.35, "RPBE": 0.37, "PBEsol": 0.56}}, "agreement_on_the_sign": {"heaped less flat, for the whole cluster (positive if flat is lower)": "all 3 methods agree", "binding per atom, against lone adatoms": "all 3 methods agree"}, "structures_in_r²SCAN+rVV10": {"surface_cell_ang": [[10.79, 0.0], [5.39, 9.34]], "flat": {"shape": "planar", "raised_atoms": 0, "distances_between_neighbours_ang": [2.79, 2.79, 2.79, 2.79, 2.82, 2.82, 2.86, 2.86, 2.88], "each_atom's_nearest_in_the_slab_ang": ["Ru 2.58, Ru 2.58, Ru 2.66", "Ru 2.55, Ru 2.61, Ru 2.61", "Ru 2.54, Ru 2.61, Ru 2.62", "Ru 2.50, Ru 2.59, Ru 2.60", "Ru 2.55, Ru 2.55, Ru 2.55", "Ru 2.50, Ru 2.59, Ru 2.60"], "heights_over_the_clean_slab's_highest_atom_but_H_ang": [2.13, 2.1, 2.1, 2.03, 2.02, 2.03], "largest_move_of_a_slab_atom_but_H_ang": 0.07, "bader_charge_e": 2.41, "atoms'_Hirshfeld_moments_muB": [4.3, -4.2, -4.2, 4.3, 4.2, 4.3], "moment_of_the_cell_muB": 7.7, "work_function_eV": 3.88, "binding_within_the_cluster_lifted_off_and_frozen_eV": 6.02, "binding_of_that_frozen_cluster_to_the_slab_eV": 16.61, "distance_to_its_periodic_image_ang": 5.1, "atoms_from_its_middle_ang": ["Mn -1.38 0.80 0.06", "Mn 1.41 0.85 0.03", "Mn -0.03 -1.65 0.03", "Mn -2.82 -1.67 -0.04", "Mn 2.78 -1.61 -0.05", "Mn 0.04 3.28 -0.04"], "nearest_slab_atoms_ang": ["Ru -4.07 -2.39 -2.08", "Ru 0.04 4.72 -2.08", "Ru -1.32 -2.40 -2.03", "Ru 1.42 2.35 -2.03", "Ru 2.77 0.00 -2.03", "Ru 1.38 -2.40 -2.03", "Ru 4.14 -2.39 -2.07", "Ru -1.34 2.34 -2.01", "Ru -2.69 0.00 -2.01", "Ru 0.05 -0.03 -2.02"]}, "heaped": {"shape": "three-dimensional", "raised_atoms": 1, "distances_between_neighbours_ang": [2.49, 2.57, 2.74, 2.75, 2.76, 2.78, 2.82, 2.88, 2.94, 3.08, 3.1], "each_atom's_nearest_in_the_slab_ang": ["Ru 4.08", "Ru 2.58, Ru 2.62, Ru 2.64", "Ru 2.51, Ru 2.54, Ru 2.67", "Ru 2.60, Ru 2.60, Ru 2.63", "Ru 2.51, Ru 2.57, Ru 2.69", "Ru 2.54, Ru 2.59, Ru 2.60"], "heights_over_the_clean_slab's_highest_atom_but_H_ang": [4.05, 2.12, 2.06, 2.11, 2.06, 2.05], "largest_move_of_a_slab_atom_but_H_ang": 0.07, "bader_charge_e": 2.06, "atoms'_Hirshfeld_moments_muB": [4.6, 4.2, -3.9, 4.3, -4.1, 4.3], "moment_of_the_cell_muB": 8.6, "work_function_eV": 3.73, "binding_within_the_cluster_lifted_off_and_frozen_eV": 6.84, "binding_of_that_frozen_cluster_to_the_slab_eV": 14.29, "distance_to_its_periodic_image_ang": 5.3, "atoms_from_its_middle_ang": ["Mn 0.06 -0.53 1.65", "Mn -1.90 0.50 -0.29", "Mn 0.91 0.71 -0.35", "Mn 2.11 -1.75 -0.30", "Mn -0.64 -1.98 -0.35", "Mn -0.54 3.04 -0.36"], "nearest_slab_atoms_ang": ["Ru -1.98 -2.56 -2.39", "Ru 0.81 2.18 -2.38", "Ru -0.57 4.54 -2.40", "Ru 2.17 -0.17 -2.37", "Ru 0.80 -2.59 -2.38", "Ru -0.56 -0.21 -2.38", "Ru -1.95 2.15 -2.35", "Ru -3.30 -0.22 -2.38", "Ru 3.50 -2.56 -2.38"]}}, "lone_adatom": {"binding_against_the_free_atom_eV": {"r²SCAN+rVV10": 3.65, "RPBE": 3.05, "PBEsol": 3.99}, "in_r²SCAN+rVV10": {"each_atom's_nearest_in_the_slab_ang": ["Ru 2.54, Ru 2.54, Ru 2.54"], "heights_over_the_clean_slab's_highest_atom_but_H_ang": [1.97], "largest_move_of_a_slab_atom_but_H_ang": 0.07, "bader_charge_e": 0.59, "atoms'_Hirshfeld_moments_muB": [4.4], "moment_of_the_cell_muB": 3.7, "work_function_eV": 4.53}}, "free_atom's_unpaired_electrons": {"r²SCAN+rVV10": 5.0, "RPBE": 5.0, "PBEsol": 5.0}, "clean_slab_in_r²SCAN+rVV10": {"work_function_eV": 5.15}, "other_runs": "Those of the lone adatom, the clean slab and the other references are in this pair's record of two atoms, and each smaller cluster's in its own.", "notes_on_the_results": {"doubts": ["With 6 Mn a learned potential gave a lower structure that came too near its periodic image, such as an endless chain, so a larger cell may hold a lower and longer shape.", "The program questioned the state or energy of the flat cluster of 5 in r²SCAN+rVV10 (unconfirmed_state), the flat cluster in r²SCAN+rVV10 (unconfirmed_state) and the heaped cluster in r²SCAN+rVV10 (unconfirmed_state)."]}, "run_times": ["search for a cluster's structures on the learned potential PET-MAD-S v1.6.0 (70 atoms): 747 s on 8 vCPUs (AMD EPYC).", "search for a cluster's structures on the learned potential PET-OMat-S v1.0.0 (70 atoms): 329 s on 8 vCPUs (AMD EPYC).", "r²SCAN+rVV10 points of a first look at a cluster (first steps chosen on PET-MAD-S v1.6.0, corrected to them), in the DFT code, 16 runs (70 atoms): 318 to 991 s each on 8 vCPUs (AMD EPYC, AMD EPYC 9755, Intel Xeon).", "r²SCAN+rVV10 points of a first look at a cluster (first steps chosen on PET-OMat-S v1.0.0, corrected to them), in the DFT code, 9 runs (70 atoms): 266 to 978 s each on 8 vCPUs (AMD EPYC, AMD EPYC 9755, Intel Xeon).", "r²SCAN+rVV10 points that relax a cluster (first steps chosen on PET-OMat-S v1.0.0, corrected to them), in the DFT code, 5 runs (70 atoms): 289 to 1,424 s each on 8 vCPUs (AMD EPYC 9755, Intel Xeon).", "r²SCAN+rVV10 points that relax a cluster (first steps chosen on PET-MAD-S v1.6.0, corrected to them), in the DFT code, 2 runs (70 atoms): 917 to 2,240 s each on 8 vCPUs (AMD EPYC 9755).", "r²SCAN+rVV10 points that relax a cluster, with the search for lower states (first steps chosen on PET-OMat-S v1.0.0, corrected to them), in the DFT code, 2 runs (70 atoms): 2,132 to 2,671 s each on 16 vCPUs (AMD EPYC, Intel Xeon).", "RPBE points that relax a cluster, with the search for lower states (first steps chosen on PET-OMat-S v1.0.0, corrected to them), in the DFT code, 2 runs (70 atoms): 689 to 760 s each on 16 vCPUs (AMD EPYC, Intel Xeon).", "PBEsol points that relax a cluster, with the search for lower states (first steps chosen on PET-OMat-S v1.0.0, corrected to them), in the DFT code, 2 runs (70 atoms): 1,341 to 1,529 s each on 16 vCPUs (AMD EPYC).", "r²SCAN+rVV10 single points of a cluster lifted off its slab, with the search for lower states, in the DFT code, 2 runs (6 atoms): 301 to 1,096 s each on 8 vCPUs (AMD EPYC, Intel Xeon)."]}